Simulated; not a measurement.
{"formula": "PdPt2Cu", "space_group": "Imma", "property": "magnetic ground state among collinear orders", "method": {"name": "r²SCAN", "program": "dft", "known_error": "On metals with no moment on V to Ni or in an f shell in our tests, it told rightly whether a magnet has a net moment or is an antiferromagnet in 4 of 7, gave moments to 7 of 18 that have no magnetic order, and made weak magnets' moments several times too large. Its competing phases and elements may have used any of our builds. Put on one zero, their energies agreed within 0.13 meV per atom in nine of ten, but about one magnetic run in fifty ended in another state."}, "notes": ["The values leave out spin–orbit coupling."], "values": {"magnetic_order": "none", "kind_of_order_is_decided_in_this_method": true, "net_moment_μB_per_formula_unit": 0.0}, "structure": {"cell": {"a": 5.469, "b": 7.745, "c": 5.424}, "sites": [["Pd", "4a", 0, 0, 0], ["Pt", "4b", 0, 0, 0.5], ["Pt", "4c", 0.25, 0.25, 0.25], ["Cu", "4d", 0.25, 0.25, 0.75]], "relaxed_in": "r²SCAN", "starting_structure": "a guess, made by putting other elements into another crystal's structure, and relaxing or resizing it with learned potentials"}, "ground_state": {"method": "r²SCAN", "program": "dft", "energy_above_hull_meV_per_atom": 0}, "notes_on_the_results": {"notes": ["No lower state came from starting with parallel or opposed spins."]}}